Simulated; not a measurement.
{"formula": "La2Ir5P3", "space_group": "Ibam", "property": "plasma frequency and Fermi velocity", "method": {"name": "r²SCAN", "program": "The DFT code and BoltzTraP2 26.3.1", "known_error": "In our tests on 28 metals, its plasma frequencies missed the measured ones by 13% in the median and were mostly too high, most of all in the magnets Fe and FeSn, at 1.7 and 2.6 times the measured."}, "notes": ["BoltzTraP2 interpolated the bands from 1926 irreducible k-points. The sums over the Fermi surface are at 300 K, without spin–orbit coupling. The plasma frequency is Drude's, unscreened. All electrons are taken to have one mean free path λ, which isn't calculated. Correlations that make electrons heavier are left out."], "structure": {"cell": {"a": 9.498, "b": 12.696, "c": 5.783}, "sites": [["La", "8j", 0.2337, 0.3705, 0], ["Ir", "4a", 0, 0, 0.25], ["Ir", "8g", 0, 0.2165, 0.25], ["Ir", "8j", 0.114, 0.6204, 0], ["P", "4b", 0.5, 0, 0.25], ["P", "8j", 0.1398, 0.1127, 0]], "relaxed_in": "r²SCAN", "starting_structure": "a guess, made by putting other elements into another crystal's structure, and relaxing or resizing it with learned potentials"}, "values": {"plasma_frequency_eV": 2.27, "rms_fermi_velocity_1e5_m_per_s": 2.36, "resistivity_times_mean_free_path_1e-16_ohm_m2": 25.0, "lowest_plasma_frequency_eV": 1.82, "highest_plasma_frequency_eV": 2.63, "resistivity_times_mean_free_path_along_best_axis_1e-16_ohm_m2": 18.9, "resistivity_times_mean_free_path_along_worst_axis_1e-16_ohm_m2": 34.9}, "ground_state": {"method": "r²SCAN", "program": "dft", "energy_above_hull_meV_per_atom": 20, "magnetic_order": "none"}, "notes_on_the_results": {"notes": ["The plasma frequency is 2.63 eV along c, 2.27 along a and 1.82 along b, with a root mean square of 2.27. On their own k-mesh, these sums have 0.61 states per eV and atom at the Fermi level.", "The resistivity times λ is 18.9 × 10⁻¹⁶ Ω m² along c, 25.8 along a and 34.9 along b, with a harmonic mean of 25.0."]}, "run_times": {"this_property": ["r²SCAN single point with band energies, 11 runs (20 atoms, 135 k-points): from 15 s (bands at 54 k-points) to 2.4 min (bands at 320 k-points) on 16 vCPUs, summing to 13 min.", "BoltzTraP2, band interpolation and Boltzmann transport, 5 runs (20 atoms, 9 bands): from 3 s (54 irreducible k-points) to 17 s (1,926 irreducible k-points) on 4 vCPUs (AMD EPYC), summing to 31 s.", "Together these used 3.4 vCPU-hours."]}}